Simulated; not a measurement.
{"material": "Pm-3m Ba₃SnO(110) on Fd-3m MgSc₂S₄(110)", "family": "metals on semiconductors and insulators", "design": {"substrate": "MgSc2S4", "film": "Ba3SnO", "fit": 1}, "method": "One abrupt interface between two stoichiometric slabs in vacuum, at 0 K, with the film strained to the substrate. Indices are on the axes of each space group's standard setting. Each crystal was relaxed beforehand in r²SCAN+rVV10 in VASP. The learned potential PET-MAD ranked its faces and endings, and with D3 chose the arrangement, and but for magnetic metals and some other magnets set the film's thinning and inner displacements and each slab's far face, which DFT holds as they are. r²SCAN+rVV10 in our DFT code (PAW, 480 eV, dipole correction) relaxed up to 6 Å on each side of the interface, and the same atoms of each slab alone, for up to three pairs of endings. The values are those of the pair with the highest work of separation less the cost of its two cuts, which is the potential's less what the bare slabs gain in DFT. Band edges are those of the unstrained bulk crystals in HSE06, plus any spin–orbit shift from r²SCAN in VASP, lined up by the atoms' potentials in each slab's middle, and followed to the interface along any field there.", "check_against_measurements": {"summary": "The barriers were compared with published measurements on 249 pairs, whatever face was measured and with a pair's two barriers related by its measured gap, and were 0.45 eV off for electrons and 0.53 for holes (root mean square), with the largest misses on wide gaps. Their differences between two substrates under one metal beat predicting none, though for electrons only narrowly without the gaps of over 5 eV, but those between two metals on one substrate didn't: they were 0.44 eV off against 0.38, though 70% of those measured at 0.2 eV or more had the right sign. The works were compared with those of 62 pairs, mostly from liquid drops on ceramics or glass and then raised by 28% (the median by which the solid metals' calculated surface energies exceed their liquids' measured surface tensions), and were 0.76 J/m² too high on average, most of all on nitrides, SiC and diamond, and their differences were worse than predicting none (1.04 against 0.54 J/m²). The dipole is unchecked. Where two metals' barriers were calculated to differ by 0.65 eV or more, the measured difference was typically a third of that, so a ranking of metals is the calculation's, and may not hold in real contacts. The 25 electron barriers that were calculated at 0.6 eV or less, with 1.5 eV or more for holes, were 0.5 eV too low on average. About a fifth of the library was added after this comparison: most of its magnets, ordered alloys and semimetals, every crystal of over 24 atoms, and those with Pr, Nd or a noble gas. Eleven electron barriers with those metals, seven of them Cr's, were then 0.77 eV off, or 0.43 without Cr on BN, which was 2.2 eV too low. Three more were stopped unfinished.", "properties": {"electron barrier": {"bar": "missed, with an error in a change of substrate of 0.63 eV, against a bar of 0.40 and 1.31 for predicting no change", "least_change_taken_as_resolved": "0.65 eV"}, "hole barrier": {"bar": "missed, with an error in a change of substrate of 0.80 eV, against a bar of 0.40 and 1.71 for predicting no change", "least_change_taken_as_resolved": "0.8 eV"}}, "failed": {"a barrier's change between two metals on one substrate": "an error of 0.44 eV, against a bar of 0.40 and 0.38 for predicting no change", "work of separation": "an error in a change of 1.04 J/m², against a bar of 0.45 and 0.54 for predicting no change"}}, "known_limit": "Against measurements of liquid metals on crystals with a gap, this method's works of separation did worse than predicting no change. They are those of ideal, clean faces, and can be many times the measured ones, above all on diamond, SiC and nitrides. Our DFT code often warns that a k-mesh, which is shifted off Γ, lacks the crystal's symmetry. For 107 bulk crystals with that warning, the HSE06 gaps were within 0.1 eV of VASP's. Its effect on the slabs is untested.", "warnings": ["Nothing tests how far the two crystals would react in time, or whether this interface could be grown. Other faces, endings or oxygen contents can give very different values."], "caution": "Some of these results are doubtful; see the notes after them.", "substrate": {"formula": "MgSc2S4", "space_group": "Fd-3m", "lattice_lengths_A": [10.634, 10.634, 10.634], "face": "(110)", "cells_in_the_ending": 1, "outer_planes_before_relaxing": "ScS₂, Mg₂Sc₂S₄ at 2.0 Å (the cut goes through a plane of Sc₂S₄, and leaves it partly filled, with ScS₂)", "on_the_relaxed_bare_face": "each element's outermost atom lies at a depth of 0.0 Å for S, 0.5 Å for Sc and 1.8 Å for Mg", "hse06_gap_eV": 2.61, "r2scan_rvv10_gap_without_spin_orbit_coupling_eV": 1.96, "spin_orbit_coupling_included": false, "bare_ionisation_energy_eV": 6.82, "bare_electron_affinity_eV": 4.22}, "film": {"formula": "Ba3SnO", "space_group": "Pm-3m", "lattice_lengths_A": [5.438, 5.438, 5.438], "face": "(110)", "cells_in_the_ending": 1, "outer_planes_before_relaxing": "Ba, BaSnO at 1.9 Å (the cut goes through a plane of Ba₂, and leaves it partly filled, with Ba)", "on_the_relaxed_bare_face": "each element's outermost atom lies at a depth of 0.0 Å for Ba, 1.5 Å for O and 1.8 Å for Sn", "note": "The lattice lengths are the unstrained crystal's, and the bare levels the strained film's.", "bare_work_function_eV": 1.86}, "fit": "2 cells of Ba₃SnO(110) on 1 of MgSc₂S₄(110), with [1-10] along [1-10], in 80.0 Å² and 100 atoms; the film is strained by −2.2% and −2.2% in the plane and +1.6% along its normal", "values": {"electron_barrier_eV": 0.02, "hole_barrier_eV": 2.59, "work_of_separation_J_per_m2": 1.18, "shortest_distance_across_A": 1.91, "interface_dipole_eV": -2.37}, "standard_errors": {"electron_barrier_eV": 0.2, "hole_barrier_eV": 0.2, "interface_dipole_eV": 0.2}, "definitions": {"electron_barrier_eV": "The substrate's conduction edge less the Fermi level.", "hole_barrier_eV": "The Fermi level less the substrate's valence edge.", "work_of_separation_J_per_m2": "The energy to part the interface into two relaxed slabs, with the film still strained.", "shortest_distance_across_A": "The shortest distance between an atom of the substrate and one of the film.", "interface_dipole_eV": "How far joining raises the film's levels against the substrate's, from where a common vacuum level puts them.", "standard_errors": "Rough allowances for tied endings, a field in a slab, charge in r²SCAN's bands or a semimetal's gap on the k-mesh. They aren't statistical, and leave out the method's own error."}, "search": ["the learned potential PET-MAD, with D3's dispersion, relaxed 32 placings, and has a work of separation of 1.21 J/m² for this one", "MgSc₂S₄ ends, before relaxing and in one cell of its face, in ScS₂, Mg₂Sc₂S₄ at 2.0 Å (the cut goes through a plane of Sc₂S₄, and leaves it partly filled, with ScS₂)", "Ba₃SnO ends, before relaxing and in one cell of its face, in Ba, BaSnO at 1.9 Å (the cut goes through a plane of Ba₂, and leaves it partly filled, with Ba)"], "other_endings": [], "bonding": "shortest distance across 1.91 Å (O–Sc, the film's atom first); contacts within 1.17 times their covalent radii and 0.7 Å of both atoms' shortest: O–Sc 1.3 per nm² at 1.91 Å, Ba–S 10.0 per nm² at 2.92–3.56 Å", "structure": {"cell_A": [[7.52, 0.0, 0.0], [0.0, 10.634, 0.0], [0.0, 0.0, 44.8]], "symbols": "S Sc S Mg Mg Sc Sc S S S S S S Sc Sc S S Mg Mg Sc Sc S S S S S S Sc Sc S S Mg Mg Sc Sc S S S S S S Sc Sc S S Mg Mg Sc Sc S S S S S S Sc Sc S S Mg Mg Sc Sc S S S S S Sc S Ba Ba Sn O Ba Ba Ba Sn O Ba Ba Ba Sn O Ba Ba Ba Sn O Ba Ba Ba Sn O Ba Ba Ba Sn O Ba", "substrate_atoms": 70, "positions_from_the_learned_potential_A": [[3.78, 6.37, 6.85], [3.76, 4.11, 7.37], [3.76, 1.55, 7.19], [3.76, 7.93, 8.68], [7.52, 5.18, 9.26], [2.06, 1.17, 9.03], [5.46, 1.18, 9.03], [5.6, 3.83, 8.99], [5.71, 9.4, 8.93], [1.92, 3.83, 8.99], [1.8, 9.39, 8.93], [3.76, 1.48, 10.8], [0.0, 1.29, 10.58], [0.0, 9.35, 10.7], [3.76, 4.07, 10.88], [3.76, 6.58, 10.91], [7.52, 6.78, 10.94], [0.0, 2.66, 12.69], [3.76, 0.0, 12.69], [5.64, 6.65, 12.69], [1.88, 6.65, 12.69], [1.77, 9.23, 12.69], [1.99, 4.07, 12.69], [5.75, 9.23, 12.69], [5.53, 4.07, 12.69], [0.0, 6.72, 14.46], [3.76, 6.57, 14.46], [3.76, 3.99, 14.57], [0.0, 9.3, 14.57], [0.0, 1.25, 14.68], [3.76, 1.41, 14.68], [3.76, 7.98, 16.45], [0.0, 5.32, 16.45], [1.88, 1.33, 16.45], [5.64, 1.33, 16.45], [5.53, 3.91, 16.45], [5.75, 9.38, 16.45], [1.99, 3.91, 16.45], [1.77, 9.38, 16.45], [3.76, 1.41, 18.22], [0.0, 1.25, 18.22], [0.0, 9.3, 18.33], [3.76, 3.99, 18.33], [3.76, 6.57, 18.44], [0.0, 6.72, 18.44], [7.5, 2.59, 20.1], [3.79, 10.56, 20.11], [5.65, 6.72, 20.2], [1.87, 6.73, 20.19], [1.76, 9.26, 20.25], [1.88, 4.12, 20.41], [5.82, 9.27, 20.26], [5.57, 4.1, 20.32], [0.01, 6.78, 22.01], [3.75, 6.63, 21.96], [3.78, 4.13, 22.16], [0.08, 9.32, 22.2], [0.14, 1.4, 22.28], [3.64, 1.51, 22.02], [3.76, 8.05, 23.97], [0.2, 4.44, 22.54], [2.1, 1.28, 23.96], [5.5, 1.33, 23.58], [5.72, 3.85, 23.9], [5.7, 9.53, 23.82], [1.99, 3.93, 24.18], [1.71, 9.45, 24.21], [3.99, 1.47, 25.55], [4.05, 4.14, 25.9], [4.71, 6.58, 25.62], [6.92, 9.39, 37.95], [4.31, 6.74, 36.71], [0.67, 6.73, 36.22], [4.84, 9.39, 36.51], [2.55, 9.39, 34.62], [6.21, 9.39, 34.3], [0.75, 6.74, 32.52], [4.51, 6.73, 32.52], [0.75, 9.4, 32.52], [6.4, 9.4, 30.55], [2.62, 9.44, 30.5], [4.26, 6.89, 28.49], [0.72, 6.71, 28.93], [4.75, 9.37, 28.67], [6.9, 9.15, 26.64], [6.92, 4.08, 37.95], [4.31, 1.42, 36.71], [0.67, 1.42, 36.22], [4.84, 4.08, 36.51], [2.55, 4.08, 34.62], [6.21, 4.08, 34.3], [0.75, 1.42, 32.52], [4.51, 1.42, 32.52], [0.75, 4.08, 32.52], [6.34, 4.07, 30.48], [2.52, 4.05, 30.61], [4.43, 1.29, 28.44], [0.69, 1.46, 28.71], [4.83, 4.0, 27.63], [7.42, 4.32, 26.64]], "relaxed_positions_A": [[3.78, 6.37, 6.85], [3.76, 4.11, 7.37], [3.76, 1.55, 7.19], [3.76, 7.93, 8.68], [7.52, 5.18, 9.26], [2.06, 1.17, 9.03], [5.46, 1.18, 9.03], [5.6, 3.83, 8.99], [5.71, 9.4, 8.93], [1.92, 3.83, 8.99], [1.8, 9.39, 8.93], [3.76, 1.48, 10.8], [0.0, 1.29, 10.58], [0.0, 9.35, 10.7], [3.76, 4.07, 10.88], [3.76, 6.58, 10.91], [7.52, 6.78, 10.94], [0.0, 2.66, 12.69], [3.76, 0.0, 12.69], [5.64, 6.65, 12.69], [1.88, 6.65, 12.69], [1.77, 9.23, 12.69], [1.99, 4.07, 12.69], [5.75, 9.23, 12.69], [5.53, 4.07, 12.69], [0.0, 6.72, 14.46], [3.76, 6.57, 14.46], [3.76, 3.99, 14.57], [0.0, 9.3, 14.57], [0.0, 1.25, 14.68], [3.76, 1.41, 14.68], [3.76, 7.98, 16.45], [0.0, 5.32, 16.45], [1.88, 1.33, 16.45], [5.64, 1.33, 16.45], [5.53, 3.91, 16.45], [5.75, 9.38, 16.45], [1.99, 3.91, 16.45], [1.77, 9.38, 16.45], [3.76, 1.41, 18.22], [0.0, 1.25, 18.22], [0.0, 9.3, 18.33], [3.76, 3.99, 18.33], [3.76, 6.57, 18.44], [0.0, 6.72, 18.44], [7.5, 2.59, 20.13], [3.79, 10.59, 20.17], [5.65, 6.73, 20.22], [1.87, 6.73, 20.21], [1.76, 9.27, 20.23], [1.88, 4.12, 20.38], [5.82, 9.28, 20.25], [5.56, 4.1, 20.29], [0.01, 6.79, 22.01], [3.75, 6.64, 21.96], [3.78, 4.11, 22.18], [0.09, 9.34, 22.21], [0.16, 1.4, 22.28], [3.66, 1.52, 22.06], [3.77, 8.03, 24.0], [0.2, 4.44, 22.59], [2.08, 1.3, 24.03], [5.53, 1.34, 23.65], [5.7, 3.88, 23.89], [5.69, 9.53, 23.8], [2.01, 3.96, 24.18], [1.73, 9.44, 24.18], [4.01, 1.5, 25.57], [4.01, 4.15, 25.96], [4.75, 6.56, 25.64], [6.95, 9.4, 37.84], [4.34, 6.74, 36.6], [0.7, 6.74, 36.12], [4.87, 9.4, 36.4], [2.59, 9.4, 34.51], [6.24, 9.4, 34.2], [0.78, 6.74, 32.42], [4.54, 6.74, 32.42], [0.78, 9.4, 32.42], [6.43, 9.39, 30.49], [2.64, 9.43, 30.43], [4.26, 6.9, 28.5], [0.72, 6.72, 28.9], [4.78, 9.37, 28.61], [6.9, 9.13, 26.62], [6.95, 4.08, 37.84], [4.34, 1.42, 36.6], [0.7, 1.42, 36.12], [4.87, 4.08, 36.4], [2.59, 4.08, 34.51], [6.24, 4.08, 34.2], [0.78, 1.42, 32.42], [4.54, 1.42, 32.42], [0.78, 4.08, 32.42], [6.32, 4.1, 30.38], [2.55, 4.06, 30.47], [4.44, 1.27, 28.45], [0.68, 1.47, 28.63], [4.72, 4.04, 27.73], [7.37, 4.35, 26.59]], "largest_force_eV_per_A": 0.05}, "notes_on_the_results": {"warnings": ["MgSc₂S₄'s bare levels, and so the dipole, are those of its partly filled plane, and may be far from a real surface's. So may the line-up, where the crystals hardly bond.", "The Fermi level has reached r²SCAN's own conduction band, whose carriers hold it back, so the barriers are less sure. The edges are read just behind the relaxed atoms.", "Ba₃SnO has few states at its Fermi level, which its faces, strain or doping can therefore move, and it's calculated without spin–orbit coupling.", "The joined cell has rearranged, moving an atom of Mg in MgSc₂S₄ by 1.6 Å, and another search could end elsewhere."]}, "run_times": ["structure search with the learned potential PET-MAD and D3 (100 atoms): 175 s on 16 vCPUs (Intel Xeon).", "r²SCAN+rVV10 potentials and edges of a bulk crystal in our DFT code (14 atoms): 10 s on 16 vCPUs (AMD EPYC).", "HSE06 band edges of a bulk crystal in our DFT code (14 atoms): 12 s on 16 vCPUs (AMD EPYC).", "r²SCAN+rVV10 relaxation of a slab in our DFT code, 2 runs (70 to 100 atoms): 39 to 194 s each on 16 vCPUs (AMD EPYC).", "r²SCAN+rVV10 single point of a slab in our DFT code (100 atoms): 286 s on 60 vCPUs (Intel Xeon).", "r²SCAN+rVV10 single point of a slab in our DFT code (70 atoms): 191 s on 16 vCPUs (AMD EPYC).", "r²SCAN+rVV10 relaxation of a slab in our DFT code (30 atoms): 104 s on 16 vCPUs (AMD EPYC).", "r²SCAN+rVV10 single point of a slab in our DFT code (30 atoms): 302 s on 16 vCPUs (AMD EPYC)."]}